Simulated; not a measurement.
{"reaction": "WOF4 + SiF2 → WO(SiF3)F3", "what": "Insertion in the gas: SiF2 inserts into the W–F bond.", "about": "One reaction of two uncharged molecules in the gas. The first is a precursor for atomic layer or chemical vapour deposition, a fragment of one or the product of its earlier exchanges, and the other a co-reactant, etchant, by-product or radical that it may meet. Such reactions run where doses overlap, and are only analogues of those on a surface. The reaction was listed by rule, so the same pair may react faster in another way, and its molecules may never have been made. Each is taken as a monomer, though some, such as BH3 and many of Al's, dimerise. Formulas show which atoms are joined, and no multiple bonds.", "method": {"program": "PySCF 2.15.1, in Gaussian basis sets with density fitting. Elements beyond Kr have scalar-relativistic core potentials, and lighter ones no relativity.", "search": "The learned potential OrbMol-v2 searched each molecule's shapes, conformers and spins. It sought the path from random guesses with the bonds half made, and by drawing the free molecules together, and followed each saddle down on both sides. Isomers of one complex are taken to interconvert freely.", "structures": "The lowest few forms of each molecule and the lowest path's saddles were relaxed in ωB97X-D3(BJ), in def2-TZVP with def2-SVP on C and H. So were that path's intermediates, and the reactants' complex and the deepest one where the potential binds them by over 34 kJ/mol, in one whole spin. That functional also gave the harmonic vibrations (by finite differences), the dipoles, the Mayer bond orders and the Hirshfeld charges, whose free atoms are spherical, spin-restricted Hartree–Fock ones.", "energies": "Single points on those structures in def2-TZVPD, with no counterpoise correction. ωB97M-V is the main method, and each molecule has the spin that is lowest in it. Open shells are unrestricted, and so is a singlet saddle, pair's complex or molecule with a partly filled d shell, where ωB97X-D3(BJ) finds that lower. Those states were tested for stability only in that functional, from which the others start. The d⁰ molecules of Cr, Ru and Os were tested too, unless a doubt says otherwise, but are taken as open shells only where all four functionals prefer that by 8 kJ/mol or more, since exact exchange favours it. Other singlet molecules are restricted and untested. r²SCAN has no exact exchange, and usually puts barriers too low. Spin–orbit coupling is left out, but for the levels of free O, OH and halogen atoms, which are from separate first-order PBE0 runs in our DFT code.", "CCSD(T)": "On restricted Hartree–Fock orbitals with a frozen core, in def2-TZVPP, plus MP2's change on going to def2-QZVPP. It isn't extrapolated to a complete basis. Transition metals' outer s and p shells, and the d shells of Ga to Br and In to I, are correlated in these valence bases with no counterpoise correction, which overbinds their saddles and complexes (by up to 26 kJ/mol, or 39%, in a few tests in MP2).", "thermal_terms": "Ideal gases at 1 bar, of rigid rotors with unscaled harmonic vibrations, each in one conformer. The entropy of modes under about 100 cm⁻¹ is damped by Grimme's formula. All the methods share these terms.", "rates": "Transition-state theory from the free reactants over each saddle, with Eckart's tunnelling. That is in series with their meeting, as hard spheres 5 Å across, and with the products' parting, by detailed balance with such a meeting (or for a single product, with its falling apart at kT/h). They're forward rates, in the limit of high pressure, with any complex in a steady state. An error of 10 kJ/mol changes one eightfold at 300 °C. The shared entropies' error can be tenfold too, and isn't in the spread."}, "known_errors": ["Against measurements on small molecules, ωB97M-V missed three of our five marks. Its reaction enthalpies are off by 7 kJ/mol on average (8%) in 27 cases with no transition metal, which passed, and by 20 (24%) in 14 with one, which missed. Its 16 rates of abstraction are off threefold on average, which passed. Its 12 other rates are off twentyfold, and their changes between like cases by 106%, which missed. The worst are its only two of transition metals: Ti(NMe2)4 with NH3 is ten million times too slow, for no known reason, and Fe(CO)4 with H2, which changes spin, 20,000 times too fast. Its 20 activation energies are off by 7 kJ/mol (42%), which missed. In that order CCSD(T), which lacks that Ti case, is off by 6%, 16%, elevenfold, eightfold and 21%. Four more cases have no calculated rate. Nearly all the rates are of silanes and germanes, and none is of Mo, W, Ru, Rh or Ir, nor of an exchange between centres, a silylation, an addition to an oxo or a transfer of O.", "In 47 random cases with a rate, most of them small, a separate search from other random starts gave one over ten times higher in 1 (2%), by 300,000 times, and over ten times lower in 2.", "DFT refines only the potential's lowest saddle for a stage, unless that fails. "], "molecules": {"WOF4": {"spin": "singlet", "reacting_bonds": ["W–F 1.85 Å, order 1.02"], "charges_e": ["W +1.01"], "dipole_D": 0.39, "symmetry_number": 4}, "SiF2": {"spin": "singlet", "dipole_D": 1.09, "symmetry_number": 2}, "WO(SiF3)F3": {"spin": "singlet", "reacting_bonds": ["W–Si 2.57 Å, order 0.88", "Si–F 1.58 Å, order 1.18"], "charges_e": ["W +0.84", "Si +0.47"], "dipole_D": 1.16, "symmetry_number": 1}}, "the_parted_bond_in_the_product": "W–F 3.50 Å, order 0.00", "reaction_enthalpy_at_298_K_kJ_mol": {"ωB97M-V": -131.9, "PW6B95-D3(BJ)": -140.4, "PBE0-D3(BJ)": -151.0, "r²SCAN-D4": -150.6, "CCSD(T)": -145.9, "range": "19.1 kJ/mol, 13% of their mean size", "signs": "agree"}, "of_which_zero_point_kJ_mol": 7.5, "reaction_entropy_at_298_K_J_mol_K": -153.9, "ωB97M-V_reaction_free_energy_at_1_bar_kJ_mol": {"100 °C": -73.7, "200 °C": -57.5, "300 °C": -41.3, "400 °C": -25.2}, "paths": [{"whole_spin": "singlet", "tries": 192, "path": "The lowest found. A lower one may exist.", "stages": [{"saddle_between": "the reactants' complex and the product, by descents in DFT", "imaginary_mode_cm-1": "229i", "enthalpy_over_the_free_reactants_at_298_K_kJ_mol": {"ωB97M-V": -2.1, "PW6B95-D3(BJ)": -9.1, "PBE0-D3(BJ)": -12.2, "r²SCAN-D4": -19.9, "CCSD(T)": -6.8, "range": "17.8 kJ/mol, 178% of their mean size", "signs": "agree"}, "of_which_zero_point_kJ_mol": 3.4, "entropy_at_298_K_J_mol_K": -162.9, "parting": ["W–F 1.99 Å, order 0.62"], "forming": ["W–Si 2.76 Å, order 0.50", "Si–F 2.11 Å, order 0.33"], "charge_on_the_first_reactants_atoms_e": -0.03, "structure_Å": "W 0.00 0.00 0.00; F -1.83 0.70 0.38; F 1.39 -1.18 -0.17; F -0.69 -0.57 -1.62; F 0.25 0.04 1.83; O 0.64 1.48 -0.44; F -2.89 -1.07 2.29; Si -2.27 -1.31 0.85; F -3.54 -1.50 -0.08"}], "lowest_complexes_found": [{"what": "the reactants' complex", "enthalpy_over_the_free_reactants_at_298_K_kJ_mol": {"ωB97M-V": -41.5, "PW6B95-D3(BJ)": -38.7, "PBE0-D3(BJ)": -32.0, "r²SCAN-D4": -39.5, "range": "9.5 kJ/mol, 25% of their mean size", "signs": "agree"}, "entropy_at_298_K_J_mol_K": -152.8, "parting": ["W–F 1.95 Å, order 0.68"], "forming": ["W–Si 3.27 Å, order 0.04", "Si–F 2.17 Å, order 0.28"], "other_bonds_between_the_two": ["W–F 2.31 Å, order 0.21"], "charge_on_the_first_reactants_atoms_e": 0.01}]}], "rates": {"°C": [100, 200, 300, 400], "log10_rate_constant_cm3_per_molecule_and_s": {"ωB97M-V": [-14.7, -14.6, -14.5, -14.4], "PW6B95-D3(BJ)": [-13.7, -13.8, -13.9, -13.9], "PBE0-D3(BJ)": [-13.3, -13.5, -13.6, -13.6], "r²SCAN-D4": [-12.2, -12.6, -12.9, -13.0], "CCSD(T)": [-14.0, -14.1, -14.1, -14.1], "range": [2.5, 2.0, 1.6, 1.4]}, "ωB97M-V_log10_chance_per_collision": [-5.2, -5.1, -5.1, -5.0], "ωB97M-V_limited_at_300_°C_by": "a saddle", "ωB97M-V_tunnelling_factor_at_the_highest_saddle": [1.0, 1.0, 1.0, 1.0]}, "doubts": ["A single product has to lose its energy in collisions, so at a reactor's low pressure the rate can be far lower, or the product may fall apart in another way.", "Some of these results are doubtful; see the notes after them."], "notes_on_the_results": {"doubts": ["Its highest saddle lies below the free reactants in electronic energy, where transition-state theory overstates the rate. No barrier was sought on the way into the complex before it."]}, "run_times": ["search over shapes, conformers and spins, with the learned potential OrbMol-v2, 3 runs (3 to 9 atoms): 10 to 30 s each on 4 vCPUs (AMD EPYC).", "ωB97X-D3(BJ) relaxations and vibrations, and single points in four functionals, in PySCF (6 atoms): 185 s on 8 vCPUs (AMD EPYC).", "ωB97X-D3(BJ) relaxations and vibrations, and single points in four functionals, in PySCF (3 atoms): 40 s on 4 vCPUs (AMD EPYC).", "ωB97X-D3(BJ) relaxations and vibrations, and single points in four functionals, in PySCF (9 atoms): 434 s on 16 vCPUs (AMD EPYC).", "search for a reaction's path, with the learned potential OrbMol-v2, 2 runs (9 atoms): 125 to 397 s each on 16 vCPUs (AMD EPYC).", "ωB97X-D3(BJ) saddle search and vibrations, and single points in four functionals, in PySCF (9 atoms): 1,450 s on 16 vCPUs (Intel Xeon).", "ωB97X-D3(BJ) relaxation of a complex, its vibrations, and single points in four functionals, in PySCF (9 atoms): 559 s on 16 vCPUs (AMD EPYC).", "CCSD(T) in a triple-zeta basis, and MP2 in that and a quadruple-zeta one, in PySCF, 2 runs (9 atoms): 2,122 to 2,366 s each on 16 vCPUs (AMD EPYC, Intel Xeon).", "CCSD(T) in a triple-zeta basis, and MP2 in that and a quadruple-zeta one, in PySCF (6 atoms): 486 s on 8 vCPUs (AMD EPYC).", "CCSD(T) in a triple-zeta basis, and MP2 in that and a quadruple-zeta one, in PySCF (3 atoms): 43 s on 4 vCPUs (AMD EPYC)."]}